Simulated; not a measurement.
{"series": "Interstitials at the intrinsic stacking fault on (1 1 1) in fcc Ir", "what_changes": "the guest", "about": "These values are gathered from the members' own records, and the series may have further members that aren't given here. A pair of members is compared in the methods that have both. The methods disagree on it if two put it in opposite orders, each by more than any stated margin, and it's otherwise too close to tell if one is within that margin. Signs are counted likewise. A percentage is null where the mean size is within the margin. Agreement between methods doesn't show that they're right.", "quantities": [{"quantity": "the segregation energy on the lowest site found in the fault's own layers, in eV", "methods_and_checks": ["Each energy is against a site far from the fault, and is negative where the fault binds the guest. r²SCAN relaxed a member in the DFT code, with plane waves and PAW, and any other functional is a single point on that structure, scaled to its own volume but for HSE06 and TASK. These segregation energies haven't been checked against measurements."], "members": [{"member": "interstitial H", "r2SCAN": -0.018, "PBEsol": 0.009, "RPBE": -0.001}, {"member": "interstitial He", "r2SCAN": -0.307, "PBEsol": -0.239, "RPBE": -0.247}, {"member": "interstitial B", "r2SCAN": 0.248, "PBEsol": 0.26, "RPBE": 0.242}, {"member": "interstitial C", "r2SCAN": 0.126, "PBEsol": 0.158, "RPBE": 0.143}, {"member": "interstitial N", "r2SCAN": -0.077, "PBEsol": -0.065, "RPBE": -0.06}, {"member": "interstitial O", "r2SCAN": -0.065, "PBEsol": -0.047, "RPBE": -0.051}, {"member": "interstitial F", "r2SCAN": -0.08, "PBEsol": -0.077, "RPBE": -0.088}], "agreement": {"margin": 0.01, "all methods": {"on_each_member's_sign": {"agree": 6, "disagree": 0, "too_close_to_tell": 1}, "on_each_pair's_order": {"agree": 19, "disagree": 0, "too_close_to_tell": 2}}, "PBEsol against r2SCAN": {"on_each_member's_sign": {"agree": 6, "disagree": 0, "too_close_to_tell": 1}, "on_each_pair's_order": {"agree": 20, "disagree": 0, "too_close_to_tell": 1}, "mean_difference": 0.0246, "mean_absolute_difference_as_percent_of_the_mean_size": 18.7, "mean_absolute_difference_in_changes_between_members_as_percent_of_their_mean_size": 11.7}, "RPBE against r2SCAN": {"on_each_member's_sign": {"agree": 6, "disagree": 0, "too_close_to_tell": 1}, "on_each_pair's_order": {"agree": 19, "disagree": 0, "too_close_to_tell": 2}, "mean_difference": 0.0159, "mean_absolute_difference_as_percent_of_the_mean_size": 15.1, "mean_absolute_difference_in_changes_between_members_as_percent_of_their_mean_size": 11.8}}}]}